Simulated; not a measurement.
{"series": "Diffusion of S along interfaces of Co (hcp)", "what_changes": "the liner or cap", "about": "These values are gathered from the members' own records, and the series may have further members that aren't given here. A pair of members is compared in the methods that have both. The methods disagree on it if two put it in opposite orders, each by more than any stated margin, and it's otherwise too close to tell if one is within that margin. Signs are counted likewise. A percentage is null where the mean size is within the margin. Agreement between methods doesn't show that they're right.", "quantities": [{"quantity": "activation energy in the easiest direction, in eV", "methods_and_checks": ["Each activation energy counts from the lowest state in its own cell, so an interface that binds the mover can have a higher one than the crystal and still carry more. H, B, C, N and O were made to travel only as interstitials. Guests weren't tried inside the liner or cap. This sort missed its lab check, of activation energies along wires' interfaces. Differences between liners or caps were off by 0.39 eV, or 128% of their measured size. Real liners and caps are often amorphous, and ours are crystals."], "members": [{"member": "coincidence interface of hcp Co(0001) with N-terminated TiN(111)"}, {"member": "coincidence interface of hcp Co(0001) with Ru(0001)"}, {"member": "coincidence interface of hcp Co(0001) with Ta-terminated WC-type TaN(0001)"}, {"member": "coincidence interface of hcp Co(0001) with Ti-terminated TiN(111)"}]}, {"quantity": "segregation energy of the lowest state, in eV (negative where it's bound)", "methods_and_checks": ["Each activation energy counts from the lowest state in its own cell, so an interface that binds the mover can have a higher one than the crystal and still carry more. H, B, C, N and O were made to travel only as interstitials. Guests weren't tried inside the liner or cap. This sort missed its lab check, of activation energies along wires' interfaces. Differences between liners or caps were off by 0.39 eV, or 128% of their measured size. Real liners and caps are often amorphous, and ours are crystals."], "members": [{"member": "coincidence interface of hcp Co(0001) with N-terminated TiN(111)"}, {"member": "coincidence interface of hcp Co(0001) with Ru(0001)"}, {"member": "coincidence interface of hcp Co(0001) with Ta-terminated WC-type TaN(0001)"}, {"member": "coincidence interface of hcp Co(0001) with Ti-terminated TiN(111)"}]}, {"quantity": "activation energy in the easiest direction less the perfect crystal's, in eV", "methods_and_checks": ["Each activation energy counts from the lowest state in its own cell, so an interface that binds the mover can have a higher one than the crystal and still carry more. H, B, C, N and O were made to travel only as interstitials. Guests weren't tried inside the liner or cap. This sort missed its lab check, of activation energies along wires' interfaces. Differences between liners or caps were off by 0.39 eV, or 128% of their measured size. Real liners and caps are often amorphous, and ours are crystals."], "members": [{"member": "coincidence interface of hcp Co(0001) with N-terminated TiN(111)"}, {"member": "coincidence interface of hcp Co(0001) with Ru(0001)"}, {"member": "coincidence interface of hcp Co(0001) with Ta-terminated WC-type TaN(0001)"}, {"member": "coincidence interface of hcp Co(0001) with Ti-terminated TiN(111)"}]}, {"quantity": "activation energy of that mover's dilute flux in the easiest direction less the perfect crystal's, in eV (with the segregation energy counted)", "methods_and_checks": ["Each activation energy counts from the lowest state in its own cell, so an interface that binds the mover can have a higher one than the crystal and still carry more. H, B, C, N and O were made to travel only as interstitials. Guests weren't tried inside the liner or cap. This sort missed its lab check, of activation energies along wires' interfaces. Differences between liners or caps were off by 0.39 eV, or 128% of their measured size. Real liners and caps are often amorphous, and ours are crystals."], "members": [{"member": "coincidence interface of hcp Co(0001) with N-terminated TiN(111)"}, {"member": "coincidence interface of hcp Co(0001) with Ru(0001)"}, {"member": "coincidence interface of hcp Co(0001) with Ta-terminated WC-type TaN(0001)"}, {"member": "coincidence interface of hcp Co(0001) with Ti-terminated TiN(111)"}]}]}